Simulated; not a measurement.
{"property": "local vibrational modes of a defect", "host": "wurtzite ZnO", "formula": "ZnO", "defect": "Na on a site of Zn paired with S on a site of O", "symbol": "Na_Zn–S_O", "charge": "+3", "space_group_of_the_host": "P6_3mc", "series": ["Local modes of S on a site of O paired with another defect, in wurtzite ZnO", "Local modes of Na_Zn–S_O in wurtzite ZnO, by charge", "Local modes of Na_Zn–S_O(+3) across hosts"], "method": "Every value is calculated by DFT, and not measured, in the plane-wave PAW program VASP 6.6.1, and is in the meta-GGA r²SCAN unless it's under another method's name. The cell has 72 sites, on the lattice of r²SCAN in our DFT code, with one mean-value k-point, a cutoff of 500 eV and the PAW files Na_pv, O_GW_new, S_GW and Zn_GW. Its charge has a uniform background, and its forces no correction for that. Each run began with a rough one in PBEsol, from neutral atoms, whose mismatch in charge can set off a BRMIX warning there. The form and spin that it starts from were the lowest at this charge in HSE06, in a search of many sites, shapes and spins in our DFT code, on an earlier build, in which this charge is stable for some Fermi levels. That leaves out states whose carrier spreads into the host's bands. Such a search misses a lower form in about 4% of cases. r²SCAN relaxed that start, and moved the light atom (S#1) by ±0.02 Å along three axes. The other force constants began as the perfect supercell's in r²SCAN, with guessed springs for new bonds. Those that a local mode needs were then calculated, by further moves along it, until at least 95% of it lay along calculated moves. That analysis is by our own code. To compare methods, the screened hybrid HSE06 and the GGAs PBEsol and RPBE were each set to relax the defect in that cell, and to move it there along the highest of those modes, up to three (only the highest of a degenerate set), allowing for a small change in their shape. All keep that one lattice. Each method's own would change its values. There is no dispersion term, spin–orbit coupling, temperature or zero-point expansion of the lattice.", "lab_check": "For modes of heavier atoms, r²SCAN passed a check against 45 measured lines in semiconductors, with none in an oxide. It found no mode for one. Its harmonic values of the rest were 2.0% off on average and 9% at worst, and its changes between defects in one host were 8% off, with the right sign in 269 of the 270 that were over 3%. HSE06 was about 2% off, and PBEsol and RPBE 3 to 4% too low. Over both H and heavier atoms, 45 isotope shifts were 4.6% off. Most of the measured lines were read in abstracts, reviews and tables, and no mode in a gap of the host's bands was among them.", "known_error": "In 95 defects in oxides, nitrides and other crystals with wide gaps, a cell of about twice this size changed local modes by 0.5% on average and 2.6% at most, but for one that relaxed otherwise. A 2×2×2 k-mesh changed those of about 120 defects by 0.2% on average and 3% at most. Harder PAW files at 950 eV changed 115 defects' modes by 0.5% on average and 7% at most. Moving every atom changed three defects' by at most 0.2%. A mode near a band's edge can count as local in one cell and not in another, and one can be missed if it's weakly localised, above all in a gap, or if it lies mostly on a displaced neighbour. Under 1,000 cm⁻¹ HSE06's values, which come from its forces, are now and then rough. ", "definitions": "A local mode here lies outside the perfect crystal's phonon bands (over 1% above their top, or in a gap and 2.5% clear of them), and has at least 30% of its kinetic energy on the light atoms and their neighbours. The defect's other atoms may have modes of their own, which are given apart, and only where they were calculated and lie over 2% above the bands. The point group is that of the atoms within about 3 Å of the defect, to 0.05 Å. Modes that it makes degenerate are given as one, at their mean, since the cell's shape and its k-points can split them, and can lower the point group too. Wavenumbers are harmonic unless they're called anharmonic, and are for each element's commonest isotope. Whether a mode shows in infrared absorption or Raman scattering isn't calculated. A light atom's force constants and own wavenumbers are with every other atom held, along its three principal axes, and aren't lines of a spectrum. Its quartiles are those of the wavenumbers among which its kinetic energy along that axis is shared once all atoms move. Inside the host's bands these are rough, since they rest mostly on the perfect crystal's force constants, and are no sharp lines. A small v is a vacancy.", "notes": ["In the search this charge was not stable in r²SCAN, so it may not occur in equilibrium.", "The partly guessed force constants suggest a further mode above the host's bands, on the defect's other atoms. It wasn't calculated, and may be false."], "structure_in_r²SCAN": {"shape": "One Na lies between the sites, with 6 O at 2.20 to 2.50 Å, 4 Zn at 2.62 to 2.76 Å and 1 S at 2.65 Å. One S lies between the sites, with 2 O at 1.63 Å, 1 Zn at 2.38 Å and 1 Na at 2.65 Å. A 4-fold site of Zn is empty, 1.65 Å from the Na and 1.02 Å from the S. A 4-fold site of O is empty, 3.62 Å from the Na and 1.10 Å from the S. The two empty sites are 1.97 Å apart. Those two atoms are 2.65 Å apart. Of the host's other atoms, these have drawn apart: Zn–O from 1.97 to 3.33 Å and Zn–O from 1.97 to 3.35 Å.", "point_group": "C1, but within 0.15 Å of Cs", "atoms_Å": {"S#1": "0.000 0.000 0.000", "O#2": "-0.258 1.602 -0.128", "O#3": "-1.518 -0.576 -0.125", "Zn#4": "0.882 -0.523 -2.151", "Na#5": "-1.994 1.132 1.319", "Zn#6": "-2.756 3.587 0.813", "Zn#7": "-4.526 0.560 0.812", "O#8": "-0.785 0.442 3.020", "O#9": "-3.891 2.221 0.100"}, "largest_force_left_eV/Å": 0.006}, "electrons_in_r²SCAN": {"net_spin_μB": 0, "least_gap_within_one_spin_at_the_k_point_eV": 1.89, "energies_of_other_net_spins_above_it_unrelaxed_eV": {"2 μB": 2.1}}, "top_of_the_host's_phonon_bands_in_r²SCAN": "584 cm⁻¹, from the force constants of a perfect cell of 140 sites. Those lack the long-range field of the longest longitudinal optical waves, which may lie higher, or in a gap. Without that field a gap among the optical bands can also close, and a mode in it then isn't listed.", "local_modes": [{"r²SCAN_wavenumber_cm⁻¹": 773, "degeneracy": 1, "lies": "32% above the host's phonon bands", "shares_of_its_kinetic_energy": {"O#2": 0.38, "S#1": 0.31, "O#3": 0.3}, "moves_for_a_longest_of_1": {"S#1": "0.53 -0.35 0.03", "O#2": "-0.16 0.98 -0.08", "O#3": "-0.84 -0.31 -0.07"}, "changes_of_bonds_with_those_moves": {"S#1–O#2": 1.44, "S#1–O#3": 1.27, "S#1–Zn#4": -0.27, "S#1–Na#5": 0.57}, "direction_of_S#1's_move": "87° from the c axis", "isotopes_in_r²SCAN": [{"change": "³⁴S in place of ³²S at S#1", "wavenumber_cm⁻¹": 766, "shift_cm⁻¹": -6.9}], "by_method_cm⁻¹": {"r²SCAN": 773, "HSE06": 828, "PBEsol": 755, "RPBE": 752}, "methods'_range_as_%_of_their_mean": 9.8}, {"r²SCAN_wavenumber_cm⁻¹": 740, "degeneracy": 1, "lies": "27% above the host's phonon bands", "motion": "S#1 moves to and fro between O#2 and O#3, lengthening one distance as it shortens the other: an asymmetric stretch.", "shares_of_its_kinetic_energy": {"S#1": 0.35, "O#3": 0.33, "O#2": 0.26}, "moves_for_a_longest_of_1": {"S#1": "0.40 0.61 0.00", "O#2": "0.08 -0.88 0.07", "O#3": "-0.91 -0.41 -0.08", "Na#5": "0.02 0.04 0.00", "O#8": "-0.04 -0.05 0.00", "O#9": "-0.03 -0.05 0.00"}, "changes_of_bonds_with_those_moves": {"S#1–O#2": -1.42, "S#1–O#3": 1.59}, "direction_of_S#1's_move": "90° from the c axis", "isotopes_in_r²SCAN": [{"change": "³⁴S in place of ³²S at S#1", "wavenumber_cm⁻¹": 732, "shift_cm⁻¹": -7.7}], "by_method_cm⁻¹": {"r²SCAN": 740, "HSE06": 795, "PBEsol": 722, "RPBE": 719}, "methods'_range_as_%_of_their_mean": 10.2}, {"r²SCAN_wavenumber_cm⁻¹": 350, "degeneracy": 1, "lies": "in the gap between the host's phonon bands, from 269 to 379 cm⁻¹", "motion": "It's mostly a motion of other atoms, with under a tenth of its kinetic energy on S#1.", "shares_of_its_kinetic_energy": {"Na#5": 0.49, "O#8": 0.29, "S#1": 0.05}, "moves_for_a_longest_of_1": {"S#1": "0.11 -0.07 -0.25", "O#2": "0.06 -0.11 -0.20", "O#3": "0.14 -0.05 -0.12", "Zn#4": "-0.02 0.02 0.04", "Na#5": "-0.78 0.51 -0.36", "Zn#6": "0.02 -0.10 0.02", "Zn#7": "0.08 0.03 0.01", "O#8": "-0.18 0.10 0.91", "O#9": "-0.18 0.10 -0.01"}, "changes_of_bonds_with_those_moves": {"S#1–Zn#4": -0.33, "S#1–Na#5": 0.86}, "isotopes_in_r²SCAN": [{"change": "³⁴S in place of ³²S at S#1", "wavenumber_cm⁻¹": 350, "shift_cm⁻¹": -0.5}], "by_method_cm⁻¹": {"r²SCAN": 350, "HSE06": 346, "PBEsol": 332, "RPBE": 357}, "methods'_range_as_%_of_their_mean": 7.1}, {"r²SCAN_wavenumber_cm⁻¹": 327, "degeneracy": 1, "lies": "in the gap between the host's phonon bands, from 269 to 379 cm⁻¹", "motion": "It's mostly a motion of other atoms, with under a tenth of its kinetic energy on S#1.", "shares_of_its_kinetic_energy": {"O#9": 0.51, "O#2": 0.16, "O#3": 0.13}, "moves_for_a_longest_of_1": {"S#1": "-0.03 0.00 0.05", "O#2": "-0.11 -0.06 -0.55", "O#3": "0.01 -0.18 0.47", "Na#5": "-0.12 -0.06 -0.04", "O#8": "-0.02 0.01 0.10", "O#9": "0.85 -0.51 -0.08"}, "isotopes_in_r²SCAN": [{"change": "¹⁸O in place of ¹⁶O at O#9", "wavenumber_cm⁻¹": 317, "shift_cm⁻¹": -9.5}]}, {"r²SCAN_wavenumber_cm⁻¹": 314, "degeneracy": 1, "lies": "in the gap between the host's phonon bands, from 269 to 379 cm⁻¹", "shares_of_its_kinetic_energy": {"Na#5": 0.42, "S#1": 0.15, "O#3": 0.14, "O#2": 0.08, "O#8": 0.08}, "moves_for_a_longest_of_1": {"S#1": "0.18 -0.16 -0.45", "O#2": "-0.42 -0.26 -0.21", "O#3": "0.35 -0.51 0.29", "Zn#4": "0.02 0.01 0.09", "Na#5": "-0.11 0.54 0.83", "Zn#6": "0.02 -0.04 0.05", "O#8": "0.07 -0.03 -0.51", "O#9": "-0.16 0.10 0.07"}, "changes_of_bonds_with_those_moves": {"S#1–Zn#4": -0.58, "S#1–Na#5": 1.16}, "isotopes_in_r²SCAN": [{"change": "³⁴S in place of ³²S at S#1", "wavenumber_cm⁻¹": 312, "shift_cm⁻¹": -1.3}]}, {"r²SCAN_wavenumber_cm⁻¹": 307, "degeneracy": 1, "lies": "in the gap between the host's phonon bands, from 269 to 379 cm⁻¹", "motion": "It's mostly a motion of other atoms, with under a tenth of its kinetic energy on S#1.", "shares_of_its_kinetic_energy": {"Na#5": 0.41, "O#2": 0.2, "O#3": 0.14, "S#1": 0.08}, "moves_for_a_longest_of_1": {"S#1": "0.16 -0.03 -0.33", "O#2": "0.84 0.01 0.04", "O#3": "-0.12 0.66 -0.15", "Zn#4": "0.00 0.01 0.07", "Na#5": "-0.63 -0.50 0.59", "Zn#6": "-0.04 0.05 -0.01", "Zn#7": "0.08 0.01 0.05", "O#8": "0.04 -0.01 -0.20", "O#9": "0.18 -0.11 0.01"}, "changes_of_bonds_with_those_moves": {"S#1–Zn#4": -0.43, "S#1–Na#5": 0.85}, "isotopes_in_r²SCAN": [{"change": "³⁴S in place of ³²S at S#1", "wavenumber_cm⁻¹": 306, "shift_cm⁻¹": -0.9}]}], "light_atoms_in_r²SCAN": [{"atom": "S#1", "neighbours_Å": {"O#2": 1.627, "O#3": 1.629, "Zn#4": 2.383, "Na#5": 2.645}, "principal_axes": [{"axis": "-0.85 0.52 -0.08", "force_constant_eV/Å²": 29.1, "own_wavenumber_cm⁻¹": 498, "quartiles_cm⁻¹": [170, 350, 770]}, {"axis": "0.52 0.86 0.00", "force_constant_eV/Å²": 25.7, "own_wavenumber_cm⁻¹": 468, "quartiles_cm⁻¹": [150, 180, 740]}, {"axis": "-0.07 0.04 1.00", "force_constant_eV/Å²": 11.1, "own_wavenumber_cm⁻¹": 308, "quartiles_cm⁻¹": [250, 310, 370]}]}], "bonds_by_method_Å": {"mean from S#1 to O#2 and O#3": {"r²SCAN": 1.628, "HSE06": 1.611, "PBEsol": 1.634, "RPBE": 1.64}}, "host_crystal": {"primitive_cell_Å": ["3.2354 0.0000 0.0000", "-1.6177 2.8020 0.0000", "0.0000 0.0000 5.2115"], "supercell_matrices": {"72 sites": [[-1, -3, -1], [1, 3, -1], [3, 0, -1]]}}, "run_times": ["r²SCAN relaxation, force constants and local modes, in VASP, in the small cell (72 atoms): 9,800 s on 16 vCPUs (AMD EPYC).", "HSE06 relaxation and displacements, in VASP, in the small cell (72 atoms): 3,900 s on 32 vCPUs (AMD EPYC).", "PBEsol relaxation and displacements, in VASP, in the small cell (72 atoms): 1,091 s on 16 vCPUs (AMD EPYC).", "RPBE relaxation and displacements, in VASP, in the small cell (72 atoms): 1,078 s on 16 vCPUs (AMD EPYC).", "r²SCAN single point at another spin, in VASP, in the small cell (72 atoms): 290 s on 16 vCPUs (AMD EPYC)."]}